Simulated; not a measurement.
{"material": "I4/mmm NbGa₃(001) on R-3m KPrS₂(10-14)", "family": "metals on semiconductors and insulators", "design": {"substrate": "KPrS2", "film": "NbGa3", "fit": 1}, "method": "One abrupt interface between two stoichiometric slabs in vacuum, at 0 K, with the film strained to the substrate. Indices are on the axes of each space group's standard setting. Each crystal was relaxed beforehand in r²SCAN+rVV10 in VASP. The learned potential PET-MAD ranked its faces and endings, and with D3 chose the arrangement, and but for magnetic metals and some other magnets set the film's thinning and inner displacements and each slab's far face, which DFT holds as they are. r²SCAN+rVV10 in our DFT code (PAW, 480 eV, dipole correction) relaxed up to 6 Å on each side of the interface, and the same atoms of each slab alone, for up to three pairs of endings. The values are those of the pair with the highest work of separation less the cost of its two cuts, which is the potential's less what the bare slabs gain in DFT. Band edges are those of the unstrained bulk crystals in HSE06, plus any spin–orbit shift from r²SCAN in VASP, lined up by the atoms' potentials in each slab's middle, and followed to the interface along any field there.", "check_against_measurements": {"summary": "The barriers were compared with published measurements on 249 pairs, whatever face was measured and with a pair's two barriers related by its measured gap, and were 0.45 eV off for electrons and 0.53 for holes (root mean square), with the largest misses on wide gaps. Their differences between two substrates under one metal beat predicting none, though for electrons only narrowly without the gaps of over 5 eV, but those between two metals on one substrate didn't: they were 0.44 eV off against 0.38, though 70% of those measured at 0.2 eV or more had the right sign. The works were compared with those of 62 pairs, mostly from liquid drops on ceramics or glass and then raised by 28% (the median by which the solid metals' calculated surface energies exceed their liquids' measured surface tensions), and were 0.76 J/m² too high on average, most of all on nitrides, SiC and diamond, and their differences were worse than predicting none (1.04 against 0.54 J/m²). The dipole is unchecked. Where two metals' barriers were calculated to differ by 0.65 eV or more, the measured difference was typically a third of that, so a ranking of metals is the calculation's, and may not hold in real contacts. The 25 electron barriers that were calculated at 0.6 eV or less, with 1.5 eV or more for holes, were 0.5 eV too low on average. About a fifth of the library was added after this comparison: most of its magnets, ordered alloys and semimetals, every crystal of over 24 atoms, and those with Pr, Nd or a noble gas. Eleven electron barriers with those metals, seven of them Cr's, were then 0.77 eV off, or 0.43 without Cr on BN, which was 2.2 eV too low. Three more were stopped unfinished.", "properties": {"electron barrier": {"bar": "missed, with an error in a change of substrate of 0.63 eV, against a bar of 0.40 and 1.31 for predicting no change", "least_change_taken_as_resolved": "0.65 eV"}, "hole barrier": {"bar": "missed, with an error in a change of substrate of 0.80 eV, against a bar of 0.40 and 1.71 for predicting no change", "least_change_taken_as_resolved": "0.8 eV"}}, "failed": {"a barrier's change between two metals on one substrate": "an error of 0.44 eV, against a bar of 0.40 and 0.38 for predicting no change", "work of separation": "an error in a change of 1.04 J/m², against a bar of 0.45 and 0.54 for predicting no change"}}, "known_limit": "Against measurements of liquid metals on crystals with a gap, this method's works of separation did worse than predicting no change. They are those of ideal, clean faces, and can be many times the measured ones, above all on diamond, SiC and nitrides.", "warnings": ["The 4f electrons of Pr are held in the core, as for a trivalent atom, by pslibrary's PAW files with an added f projector that was set by agreement with VASP.", "In real KPrS₂, 4f levels can lie inside this gap, which may then be narrower, and neither code has them.", "Nothing tests how far the two crystals would react in time, or whether this interface could be grown. Other faces, endings or oxygen contents can give very different values."], "substrate": {"formula": "KPrS2", "space_group": "R-3m", "lattice_lengths_A": [4.207, 4.207, 21.896], "face": "(10-14)", "cells_in_the_ending": 1, "outer_planes_before_relaxing": "KPrS, S at 0.3 Å", "on_the_relaxed_bare_face": "each element's outermost atom lies at a depth of 0.0 Å for S, 0.0 Å for K and 0.3 Å for Pr", "hse06_gap_eV": 3.08, "r2scan_rvv10_gap_without_spin_orbit_coupling_eV": 2.54, "spin_orbit_coupling_included": true, "bare_ionisation_energy_eV": 5.4, "bare_electron_affinity_eV": 2.32}, "film": {"formula": "NbGa3", "space_group": "I4/mmm", "lattice_lengths_A": [3.779, 3.779, 8.69], "face": "(001)", "cells_in_the_ending": 1, "outer_planes_before_relaxing": "NbGa, Ga₂ at 2.2 Å", "on_the_relaxed_bare_face": "each element's outermost atom lies at a depth of 0.0 Å for Ga and 0.4 Å for Nb", "note": "The lattice lengths are the unstrained crystal's, and the bare levels the strained film's.", "bare_work_function_eV": 4.39}, "fit": "5 cells of NbGa₃(001) on 2 of KPrS₂(10-14), with [2-10] along [1-210], in 73.8 Å² and 108 atoms; the film is strained by +3.8% and −0.4% in the plane and −0.7% along its normal", "values": {"electron_barrier_eV": 0.85, "hole_barrier_eV": 2.22, "work_of_separation_J_per_m2": 0.77, "shortest_distance_across_A": 2.8, "interface_dipole_eV": 1.22}, "standard_errors": {}, "definitions": {"electron_barrier_eV": "The substrate's conduction edge less the Fermi level.", "hole_barrier_eV": "The Fermi level less the substrate's valence edge.", "work_of_separation_J_per_m2": "The energy to part the interface into two relaxed slabs, with the film still strained.", "shortest_distance_across_A": "The shortest distance between an atom of the substrate and one of the film.", "interface_dipole_eV": "How far joining raises the film's levels against the substrate's, from where a common vacuum level puts them."}, "search": ["the learned potential PET-MAD, with D3's dispersion, relaxed 32 placings of 2 pairs of endings, and has a work of separation of 1.06 J/m² for this one", "KPrS₂ ends, before relaxing and in one cell of its face, in KPrS, S at 0.3 Å", "NbGa₃ ends, before relaxing and in one cell of its face, in NbGa, Ga₂ at 2.2 Å", "the potential has no spin, and was given La in place of Pr"], "other_endings": ["in the same DFT with NbGa₃ ending in Ga₂, NbGa at 2.2 Å, which ranks 0.28 J/m² behind: electron barrier 1.27 eV, hole barrier 1.80 eV, dipole +1.09 eV and work of separation 0.62 J/m², with a bare work function of 4.68 eV for NbGa₃ and Ga–S nearest across (its joined cell's furthest atom, of S, moved 0.47 Å)"], "bonding": "shortest distance across 2.80 Å (Ga–S, the film's atom first); contacts within 1.17 times their covalent radii and 0.7 Å of both atoms' shortest: Nb–S 4.1 per nm² at 2.84–3.03 Å, Ga–Pr 4.1 per nm² at 2.91–3.30 Å, Nb–K 2.7 per nm² at 3.14–3.72 Å, Ga–K 4.1 per nm² at 3.36–3.76 Å, Nb–Pr 1.4 per nm² at 3.55 Å", "structure": {"cell_A": [[8.415, 0.0, 0.0], [0.0, 8.768, 0.0], [0.0, 0.0, 43.2]], "symbols": "S K Pr S S K Pr S S K Pr S S K Pr S S K Pr S S K Pr S S K Pr S S K Pr S S K Pr S S K Pr S S K Pr S S K Pr S Ga Ga Nb Ga Ga Ga Nb Ga Ga Ga Nb Ga Ga Ga Nb Ga Ga Ga Nb Ga Ga Ga Nb Ga Ga Ga Nb Ga Ga Ga Nb Ga Ga Ga Nb Ga Ga Ga Nb Ga Ga Ga Nb Ga Ga Ga Nb Ga Ga Ga Nb Ga Ga Ga Nb Ga Ga Ga Nb Ga", "substrate_atoms": 48, "positions_from_the_learned_potential_A": [[4.21, 1.02, 7.06], [2.11, 7.36, 7.13], [2.1, 2.86, 7.31], [8.41, 4.88, 7.36], [2.1, 3.03, 10.12], [4.21, 0.63, 10.24], [4.21, 5.05, 10.22], [2.1, 7.01, 10.38], [4.21, 5.13, 13.15], [2.1, 2.71, 13.3], [2.1, 7.09, 13.3], [0.0, 0.29, 13.46], [2.1, 7.15, 16.18], [4.21, 4.73, 16.34], [4.21, 0.35, 16.34], [2.1, 2.31, 16.49], [4.2, 0.45, 19.28], [2.09, 6.81, 19.38], [2.1, 2.43, 19.4], [8.41, 4.38, 19.52], [2.14, 2.6, 22.46], [8.36, 0.06, 22.13], [8.38, 4.52, 22.43], [1.93, 6.6, 22.65], [0.0, 1.02, 7.06], [6.31, 7.36, 7.13], [6.31, 2.86, 7.31], [4.21, 4.88, 7.36], [6.31, 3.03, 10.12], [8.41, 0.63, 10.24], [8.41, 5.05, 10.22], [6.31, 7.01, 10.38], [8.41, 5.13, 13.15], [6.31, 2.71, 13.3], [6.31, 7.09, 13.3], [4.21, 0.29, 13.46], [6.31, 7.15, 16.18], [8.41, 4.73, 16.34], [8.41, 0.35, 16.34], [6.31, 2.31, 16.49], [0.01, 0.46, 19.2], [6.31, 6.8, 19.38], [6.32, 2.41, 19.41], [4.21, 4.39, 19.49], [6.42, 2.39, 22.42], [4.18, 0.11, 22.37], [4.16, 4.56, 22.36], [6.23, 6.41, 22.66], [2.48, 8.0, 35.97], [8.37, 0.12, 36.14], [0.8, 7.12, 33.77], [1.64, 0.99, 33.9], [8.37, 0.11, 31.69], [2.48, 8.0, 31.68], [1.63, 0.99, 29.54], [0.81, 7.13, 29.49], [2.46, 7.99, 27.37], [8.37, 0.11, 27.29], [2.44, 3.49, 25.2], [1.61, 0.95, 24.88], [4.16, 4.5, 35.97], [1.64, 5.38, 36.14], [2.48, 3.62, 33.77], [3.32, 6.25, 33.9], [1.64, 5.37, 31.69], [4.16, 4.49, 31.68], [3.32, 6.23, 29.53], [2.49, 3.61, 29.48], [4.17, 4.48, 27.28], [1.68, 5.37, 27.33], [4.16, 0.13, 25.46], [3.35, 6.24, 24.99], [7.53, 6.25, 35.97], [5.0, 7.13, 36.14], [5.85, 5.37, 33.77], [6.69, 8.0, 33.9], [5.0, 7.12, 31.69], [7.53, 6.25, 31.68], [6.7, 8.0, 29.54], [5.85, 5.37, 29.47], [7.53, 6.29, 27.34], [5.01, 7.1, 27.36], [7.45, 1.89, 25.2], [6.69, 8.01, 24.9], [0.79, 2.74, 35.97], [6.69, 3.63, 36.14], [7.53, 1.86, 33.77], [8.37, 4.49, 33.9], [6.69, 3.61, 31.69], [0.8, 2.74, 31.68], [8.38, 4.49, 29.52], [7.53, 1.86, 29.49], [0.81, 2.69, 27.33], [6.66, 3.6, 27.33], [0.88, 7.08, 25.21], [8.38, 4.48, 25.35], [5.84, 0.99, 35.97], [3.32, 1.87, 36.14], [4.17, 0.11, 33.77], [5.01, 2.74, 33.9], [3.32, 1.86, 31.69], [5.84, 0.98, 31.68], [5.01, 2.75, 29.53], [4.17, 0.11, 29.49], [5.88, 1.0, 27.37], [3.33, 1.89, 27.36], [5.9, 5.46, 25.23], [4.99, 2.77, 24.93]], "relaxed_positions_A": [[4.21, 1.02, 7.06], [2.11, 7.36, 7.13], [2.1, 2.86, 7.31], [8.41, 4.88, 7.36], [2.1, 3.03, 10.12], [4.21, 0.63, 10.24], [4.21, 5.05, 10.22], [2.1, 7.01, 10.38], [4.21, 5.13, 13.15], [2.1, 2.71, 13.3], [2.1, 7.09, 13.3], [0.0, 0.29, 13.46], [2.1, 7.15, 16.18], [4.21, 4.73, 16.34], [4.21, 0.35, 16.34], [2.1, 2.31, 16.49], [4.19, 0.43, 19.23], [2.08, 6.78, 19.36], [2.09, 2.41, 19.38], [8.4, 4.36, 19.51], [2.12, 2.57, 22.34], [8.35, 0.02, 22.14], [8.37, 4.45, 22.42], [1.93, 6.53, 22.56], [0.0, 1.02, 7.06], [6.31, 7.36, 7.13], [6.31, 2.86, 7.31], [4.21, 4.88, 7.36], [6.31, 3.03, 10.12], [8.41, 0.63, 10.24], [8.41, 5.05, 10.22], [6.31, 7.01, 10.38], [8.41, 5.13, 13.15], [6.31, 2.71, 13.3], [6.31, 7.09, 13.3], [4.21, 0.29, 13.46], [6.31, 7.15, 16.18], [8.41, 4.73, 16.34], [8.41, 0.35, 16.34], [6.31, 2.31, 16.49], [-0.0, 0.44, 19.17], [6.3, 6.77, 19.38], [6.31, 2.4, 19.37], [4.19, 4.36, 19.45], [6.36, 2.37, 22.25], [4.17, 0.05, 22.32], [4.16, 4.48, 22.29], [6.21, 6.28, 22.56], [2.5, 7.94, 36.05], [8.39, 0.06, 36.22], [0.82, 7.06, 33.85], [1.66, 0.92, 33.98], [8.39, 0.04, 31.77], [2.5, 7.93, 31.76], [1.65, 0.91, 29.59], [0.82, 7.05, 29.54], [2.49, 7.93, 27.39], [8.39, 0.04, 27.34], [2.47, 3.42, 25.23], [1.63, 0.87, 24.97], [4.18, 4.43, 36.05], [1.65, 5.32, 36.22], [2.5, 3.55, 33.85], [3.34, 6.18, 33.98], [1.66, 5.3, 31.77], [4.18, 4.43, 31.76], [3.34, 6.16, 29.59], [2.5, 3.54, 29.51], [4.18, 4.41, 27.29], [1.69, 5.31, 27.36], [4.19, 0.04, 25.46], [3.36, 6.17, 24.94], [7.54, 6.19, 36.05], [5.02, 7.07, 36.22], [5.87, 5.31, 33.85], [6.71, 7.94, 33.98], [5.02, 7.06, 31.77], [7.55, 6.18, 31.76], [6.72, 7.94, 29.59], [5.86, 5.31, 29.52], [7.55, 6.2, 27.37], [5.02, 7.04, 27.38], [7.48, 1.82, 25.27], [6.74, 7.97, 24.97], [0.81, 2.68, 36.05], [6.7, 3.56, 36.22], [7.55, 1.8, 33.85], [8.39, 4.43, 33.98], [6.7, 3.55, 31.77], [0.81, 2.67, 31.76], [8.39, 4.43, 29.58], [7.54, 1.8, 29.54], [0.82, 2.63, 27.36], [6.67, 3.53, 27.37], [0.9, 7.02, 25.25], [8.39, 4.42, 25.33], [5.86, 0.92, 36.05], [3.34, 1.81, 36.22], [4.18, 0.05, 33.85], [5.02, 2.68, 33.98], [3.34, 1.8, 31.77], [5.86, 0.92, 31.76], [5.02, 2.69, 29.59], [4.18, 0.04, 29.55], [5.88, 0.92, 27.39], [3.35, 1.8, 27.37], [5.9, 5.41, 25.24], [5.02, 2.67, 24.91]], "largest_force_eV_per_A": 0.037}, "run_times": ["structure search with the learned potential PET-MAD and D3 (108 atoms): 145 s on 16 vCPUs (AMD EPYC).", "r²SCAN+rVV10 potentials and edges of a bulk crystal in our DFT code (4 atoms): 5 s on 16 vCPUs (AMD EPYC).", "HSE06 band edges of a bulk crystal in our DFT code (4 atoms): 12 s on 16 vCPUs (AMD EPYC).", "r²SCAN+rVV10 relaxation of a slab in our DFT code, 5 runs (48 to 108 atoms): 65 to 381 s each on 16 vCPUs (AMD EPYC, Intel Xeon).", "r²SCAN+rVV10 single point of a slab in our DFT code, 5 runs (48 to 108 atoms): 77 to 286 s each on 16 vCPUs (Intel Xeon)."]}